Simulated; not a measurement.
{"property": "how strain changes a point defect's energies", "host": "polar Hf0.5Zr0.5O2 with its cations ordered", "formula": "HfZrO4", "defect": "Al on a site of Hf paired with Ti on a site of Hf", "symbol": "Al_Hf–Ti_Hf", "method": "Plane-wave PAW DFT, in a supercell of 144 sites with one k-point away from Γ, Gaussian smearing of 0.01 eV and no symmetry, at 0 K and without vibrations, dispersion or spin–orbit coupling. Each charge starts from its own lowest site, structure and spin, which a search of many sites, rebonded shapes and random moves had found in r²SCAN and HSE06, without strain and with an older build. HSE06 relaxed the atoms to 0.005 eV/Å without strain, and to 0.01 at each strain of the series. DD-r²SCAN and r²SCAN each moved the atoms again, without strain. Each method has its own lattice and elastic constants, and its cutoff's middle is 510 eV in HSE06, 570 eV in DD-r²SCAN and 570 eV in r²SCAN. DD-r²SCAN is a dielectric-dependent global hybrid on r²SCAN, whose 20.5% of exact exchange is the inverse of r²SCAN's optical permittivity. Each relaxed cell was searched for lower electronic states, with an open shell's net spin held. A strained one starts from the unstrained structure and magnetic order, so another form may come lower under strain. Dipoles come from the stress less the perfect supercell's, averaged over the defect's own symmetry. Charged formation energies have Kumagai and Oba's correction, with r²SCAN's static permittivity and its slope in the strain. Their dipoles take the band edge's own slope, in place of the program's estimated offset.", "known_error": "Against measurements, and as a share of their mean size, HSE06 missed the volumes of 12 dopants in Si, Ge, GaAs and diamond by 20% on average, the pressure shifts of 16 levels in Si, Ge, GaAs and InP by 19%, and the traceless dipoles of 6 defects in Si and diamond by 26%, with every clear sign right. Most of those levels' shifts are largely the band's own. No other host was checked, and so no oxide or nitride.", "definitions": "Strain and stress are positive in tension. The conventional cell's a lies along x and its b in the plane of x and y, and tensors are listed as xx, yy, zz, yz, xz and xy. The elastic dipole is minus the formation energy's slope in the strain, with the atoms' chemical potentials fixed. The relaxation volume is that energy's slope in the pressure, where 1 Å³ is 6.24 meV/GPa. It's the crystal's change of volume at a fixed number of sites. An atom's listed neighbours are only its nearest, and may leave out bonds that are over about a tenth longer. A charged defect's values depend on where its electrons go, and have the Fermi level tied to the valence band's top unless they name the conduction band. Where a strain splits either edge, dipoles and slopes take its mean, while the series takes the highest valence state and the lowest conduction one. Under biaxial strain the crystal is a film on the named plane with a free face, and under uniaxial stress a bar along the named direction with free sides, both by linear elasticity. The values hold only for the printed form and its copies under the host's symmetry. Any form on an unlike site or along an unlike bond wasn't strained, though it can lie close in energy and have slopes of the other sign.", "notes": ["At the charge -3: In the search this pair lay above its separated parts at every Fermi level, so it isn't bound, and would last only while they can't move.", "By the search it can also take the charge 0 and +1, at which it wasn't strained.", "All the methods share a supercell and k-point that needn't have the host's symmetry. Where an unpaired electron has nearly equal orbitals to choose from, that can pick one or turn the dipole."], "host_crystal": {"space_group": "Pc", "a_b_c_Å": {"HSE06": [5.256, 5.046, 5.072], "DD-r²SCAN": [5.242, 5.034, 5.059], "r²SCAN": [5.265, 5.051, 5.078]}, "β_in_HSE06_degrees": 90.2, "volume_per_atom_Å3": {"HSE06": 11.21, "DD-r²SCAN": 11.13, "r²SCAN": 11.25}, "bulk_modulus_GPa": {"HSE06": 215, "DD-r²SCAN": 227, "r²SCAN": 214}, "elastic_constants_in_HSE06_GPa": {"C11": 370, "C12": 141, "C13": 105, "C22": 415, "C23": 132, "C25": 3, "C33": 406, "C35": 3, "C44": 95, "C46": -2, "C55": 88, "C66": 130}, "band_gap_eV": {"HSE06": 5.63, "DD-r²SCAN": 6.36, "r²SCAN": 4.47}, "gap_under_pressure_meV_per_GPa": {"HSE06": 10.9, "DD-r²SCAN": 13.5, "r²SCAN": 13.0}, "dipole_to_add_per_unit_charge_for_the_conduction_band_in_HSE06_eV": [-0.3, 3.6, 4.3, 0.0, 0.6, 0.0]}, "states": [{"charge": -1, "net_spin_μB": 0, "structure_in_HSE06": {"point_group_within_0.1_Å": "1", "in_words": "One Ti has 5 O at 1.87 to 2.04 Å and 1 O at 2.25 Å, and lies on a site of Hf, which in the perfect crystal has 7 neighbours at a mean 2.15 Å. One Al has 6 O at 1.89 to 2.14 Å, and lies 0.26 Å from a site of Hf, which in the perfect crystal has 7 neighbours at a mean 2.15 Å. The host's other largest moves are O by 0.50 Å and O by 0.30 Å.", "nearest_atoms_Å": ["Al 1.35 1.28 0.06", "Ti -1.35 -1.29 -0.06", "O -2.31 -2.72 -0.78", "O -0.74 -0.18 -1.44", "O 1.72 2.17 1.69", "O 0.32 2.65 -0.78", "O 2.90 2.19 -0.76", "O 2.02 -0.03 -1.28", "O -0.89 -2.15 1.66", "O -0.07 0.22 1.01", "O 0.28 -2.25 -0.76", "O -2.73 -0.25 1.04", "O 2.49 -0.15 1.17", "O -3.25 -0.04 -1.47"]}, "Bader_charges_and_volumes_in_HSE06": "Ti +2.44 e and 7.0 Å³; Al +2.59 e and 3.6 Å³; the perfect host's Hf +2.78 e and 9.7 Å³; the perfect host's O -1.38 e and 11.9 Å³; the perfect host's Zr +2.74 e and 9.8 Å³", "elastic_dipole_eV": {"HSE06": [-0.6, -9.2, -9.5, 1.5, 6.9, 1.8], "DD-r²SCAN": [-2.2, -9.7, -9.9, 1.8, 6.6, 2.0], "r²SCAN": [-1.8, -8.7, -9.2, 1.9, 6.2, 2.1]}, "relaxation_volume_Å3": {"HSE06": -4.6, "DD-r²SCAN": -5.1, "r²SCAN": -4.8}, "relaxation_volume_with_the_Fermi_level_at_the_conduction_band_Å3": {"HSE06": -6.3, "DD-r²SCAN": -7.2, "r²SCAN": -6.9}, "slopes_of_the_formation_energy": {"meV_per_%_of_biaxial_strain": {"(0 0 1)": {"HSE06": 44, "DD-r²SCAN": 60, "r²SCAN": 49}}, "meV_per_%_of_strain_under_uniaxial_stress": {"[1 0 0]": {"HSE06": -37, "DD-r²SCAN": -26, "r²SCAN": -26}}}}, {"charge": -2, "net_spin_μB": 1, "structure_in_HSE06": {"point_group_within_0.04_Å": "1", "in_words": "One Al has 6 O at 1.90 to 2.10 Å, and lies 0.25 Å from a site of Hf, which in the perfect crystal has 7 neighbours at a mean 2.15 Å. One Ti has 6 O at 1.98 to 2.19 Å, and lies 0.19 Å from a site of Hf, which in the perfect crystal has 7 neighbours at a mean 2.15 Å. The host's other largest moves are O by 0.48 Å and O by 0.40 Å. The largest moments, in μB, are 0.87 on Ti.", "nearest_atoms_Å": ["Al -1.29 1.26 0.00", "Ti 1.29 -1.26 0.00", "O -0.76 0.11 -1.42", "O -0.94 2.14 1.65", "O -2.33 2.68 -0.81", "O 0.26 2.20 -0.79", "O 1.71 -2.22 1.68", "O -2.77 0.23 0.96", "O 0.26 -2.82 -0.88", "O 2.13 0.08 -1.33", "O -0.18 -0.17 1.07", "O 2.91 -2.30 -0.90", "O 2.45 0.16 1.19", "O -3.32 -0.07 -1.57"]}, "Bader_charges_and_volumes_in_HSE06": "Al +2.59 e and 3.5 Å³; Ti +2.10 e and 8.4 Å³", "elastic_dipole_eV": {"HSE06": [1.2, -0.3, -2.1, 2.1, 5.4, 0.5], "DD-r²SCAN": [0.5, -0.2, -1.7, 2.4, 5.3, 0.8], "r²SCAN": [1.1, 0.3, -1.8, 2.1, 5.2, 0.4]}, "relaxation_volume_Å3": {"HSE06": -0.3, "DD-r²SCAN": -0.4, "r²SCAN": -0.2}, "relaxation_volume_with_the_Fermi_level_at_the_conduction_band_Å3": {"HSE06": -3.8, "DD-r²SCAN": -4.7, "r²SCAN": -4.3}, "slopes_of_the_formation_energy": {"meV_per_%_of_biaxial_strain": {"(0 0 1)": {"HSE06": -21, "DD-r²SCAN": -13, "r²SCAN": -25}}, "meV_per_%_of_strain_under_uniaxial_stress": {"[1 0 0]": {"HSE06": -17, "DD-r²SCAN": -10, "r²SCAN": -15}}}}, {"charge": -3, "net_spin_μB": 2, "structure_in_HSE06": {"point_group_within_0.04_Å": "1", "in_words": "One Al has 6 O at 1.90 to 2.08 Å, and lies 0.27 Å from a site of Hf, which in the perfect crystal has 7 neighbours at a mean 2.15 Å. One Ti has 6 O at 2.15 to 2.26 Å, and lies on a site of Hf, which in the perfect crystal has 7 neighbours at a mean 2.15 Å. The host's other largest moves are O by 0.39 Å and O by 0.37 Å. The largest moments, in μB, are 1.60 on Ti.", "nearest_atoms_Å": ["Al -1.23 1.22 0.04", "Ti 1.24 -1.22 -0.04", "O -0.90 2.15 1.66", "O -0.65 0.03 -1.37", "O -2.28 2.64 -0.79", "O 0.31 2.16 -0.76", "O -0.24 -0.15 1.13", "O -2.77 0.21 1.00", "O 0.25 -2.93 -0.89", "O 1.76 -2.25 1.80", "O 2.96 -2.33 -0.92", "O 2.32 0.19 -1.38", "O 2.47 0.19 1.23", "O -3.26 -0.09 -1.55"]}, "Bader_charges_and_volumes_in_HSE06": "Al +2.59 e and 3.5 Å³; Ti +1.66 e and 10.3 Å³", "elastic_dipole_eV": {"HSE06": [1.7, 6.6, 4.7, 3.6, 3.6, 2.0], "DD-r²SCAN": [1.8, 7.3, 5.5, 3.9, 3.5, 2.3], "r²SCAN": [0.9, 5.8, 4.4, 3.4, 3.6, 1.8]}, "relaxation_volume_Å3": {"HSE06": 3.0, "DD-r²SCAN": 3.3, "r²SCAN": 2.6}, "relaxation_volume_with_the_Fermi_level_at_the_conduction_band_Å3": {"HSE06": -2.2, "DD-r²SCAN": -3.2, "r²SCAN": -3.6}, "slopes_of_the_formation_energy": {"meV_per_%_of_biaxial_strain": {"(0 0 1)": {"HSE06": -54, "DD-r²SCAN": -57, "r²SCAN": -41}}, "meV_per_%_of_strain_under_uniaxial_stress": {"[1 0 0]": {"HSE06": 10, "DD-r²SCAN": 13, "r²SCAN": 15}}}}], "levels": [{"transition": "(-1/-2)", "notes": ["These charges' lowest forms are different centres, on unlike sites, along unlike axes or with their parts exchanged. So this level and its shifts hold only if the defect can move from one to the other."], "above_the_valence_band_eV": {"HSE06": 3.94, "DD-r²SCAN": 4.27, "r²SCAN": 3.49}, "growth_of_its_distance_from_the_valence_band_meV_per_GPa": {"HSE06": 27, "DD-r²SCAN": 29, "r²SCAN": 29}, "growth_of_its_distance_from_the_conduction_band_meV_per_GPa": {"HSE06": -16, "DD-r²SCAN": -16, "r²SCAN": -16}}, {"transition": "(-2/-3)", "above_the_valence_band_eV": {"HSE06": 5.23, "DD-r²SCAN": 5.55, "r²SCAN": 4.34}, "growth_of_its_distance_from_the_valence_band_meV_per_GPa": {"HSE06": 21, "DD-r²SCAN": 23, "r²SCAN": 17}, "growth_of_its_distance_from_the_conduction_band_meV_per_GPa": {"HSE06": -10, "DD-r²SCAN": -10, "r²SCAN": -4}}], "agreement_of_the_methods": "Each of the defect's volumes and slopes has 3 methods. Of the 15 that aren't close to zero, they agree on every sign, and their range is a median 27% of the largest size. They agree on the order of the charges' volumes.", "series_in_HSE06": {"hydrostatic_pressure": {"volume_change_%": [-1.5, 0.0, 1.5], "pressure_GPa": [3.38, 0.0, -3.06], "band_gap_eV": [5.668, 5.627, 5.598], "charge_-1": {"change_in_formation_energy_meV": [-115, 0, 79], "mean_distance_from_Ti_to_its_5_nearest_O_Å": [1.961, 1.958, 1.958], "mean_distance_from_Al_to_its_5_nearest_O_Å": [1.954, 1.956, 1.958]}, "charge_-2": {"change_in_formation_energy_meV": [-18, 0, 2], "mean_distance_from_Al_to_its_6_nearest_O_Å": [1.97, 1.977, 1.984], "mean_distance_from_Ti_to_its_6_nearest_O_Å": [2.085, 2.09, 2.097]}, "charge_-3": {"change_in_formation_energy_meV": [53, 0, -58], "mean_distance_from_Al_to_its_6_nearest_O_Å": [1.968, 1.976, 1.983], "mean_distance_from_Ti_to_its_6_nearest_O_Å": [2.191, 2.201, 2.211]}, "(-1/-2)_between_different_centres_above_the_valence_band_eV": [4.042, 3.945, 3.867], "(-2/-3)_above_the_valence_band_eV": [5.303, 5.232, 5.173]}, "biaxial_strain_on_(0 0 1)": {"strain_%": [-2.0, -1.0, 0.0, 1.0, 2.0], "stress_GPa": [-10.21, -4.89, 0.0, 4.36, 8.01], "volume_change_per_unit_strain": 1.42, "band_gap_eV": [5.648, 5.638, 5.627, 5.625, 5.643], "rise_of_the_valence_top_beyond_its_mean_slope_meV": [0, -1, 0, -4, -19], "charge_-1": {"change_in_formation_energy_meV": [-260, -89, 0, 9, -59], "mean_distance_from_Ti_to_its_5_nearest_O_Å": [1.976, 1.966, 1.958, 1.954, 1.952], "mean_distance_from_Al_to_its_5_nearest_O_Å": [1.962, 1.96, 1.956, 1.95, 1.944]}, "charge_-2": {"change_in_formation_energy_meV": [-108, -16, 0, -40, -118], "mean_distance_from_Al_to_its_6_nearest_O_Å": [1.97, 1.973, 1.977, 1.982, 1.988], "mean_distance_from_Ti_to_its_6_nearest_O_Å": [2.093, 2.09, 2.09, 2.094, 2.098]}, "charge_-3": {"change_in_formation_energy_meV": [6, 30, 0, -67, -153], "mean_distance_from_Al_to_its_6_nearest_O_Å": [1.964, 1.97, 1.976, 1.98, 1.983], "mean_distance_from_Ti_to_its_6_nearest_O_Å": [2.186, 2.194, 2.201, 2.207, 2.211]}, "(-1/-2)_between_different_centres_above_the_valence_band_eV": [4.096, 4.017, 3.945, 3.896, 3.885], "(-2/-3)_above_the_valence_band_eV": [5.347, 5.278, 5.232, 5.205, 5.198]}, "uniaxial_stress_along_[1 0 0]": {"strain_%": [-1.0, 0.0, 1.0], "stress_GPa": [-3.24, 0.0, 2.98], "volume_change_per_unit_strain": 0.55, "band_gap_eV": [5.607, 5.627, 5.648], "charge_-1": {"change_in_formation_energy_meV": [18, 0, -50], "mean_distance_from_Ti_to_its_5_nearest_O_Å": [1.963, 1.958, 1.954], "mean_distance_from_Al_to_its_5_nearest_O_Å": [1.959, 1.956, 1.952]}, "charge_-2": {"change_in_formation_energy_meV": [2, 0, -27], "mean_distance_from_Al_to_its_6_nearest_O_Å": [1.978, 1.977, 1.975], "mean_distance_from_Ti_to_its_6_nearest_O_Å": [2.092, 2.09, 2.089]}, "charge_-3": {"change_in_formation_energy_meV": [-22, 0, 0], "mean_distance_from_Al_to_its_6_nearest_O_Å": [1.976, 1.976, 1.975], "mean_distance_from_Ti_to_its_6_nearest_O_Å": [2.201, 2.201, 2.2]}, "(-1/-2)_between_different_centres_above_the_valence_band_eV": [3.928, 3.945, 3.968], "(-2/-3)_above_the_valence_band_eV": [5.209, 5.232, 5.26]}}, "run_times": ["HSE06 relaxation and search for lower states of the perfect supercell, in the DFT code (144 atoms): 38 s on one H100.", "HSE06 relaxation and search for lower states, in the DFT code, 3 runs (144 atoms): 40 to 67 s each on one H100.", "HSE06 relaxations and searches for lower states under strain of the perfect supercell, in the DFT code, 2 runs (144 atoms): 71 to 140 s each on one H200.", "HSE06 relaxations and searches for lower states under strain of the perfect supercell, in the DFT code (144 atoms): 72 s on one H100.", "HSE06 relaxations and searches for lower states under strain, in the DFT code, 3 runs (144 atoms): 267 to 404 s each on one H100.", "DD-r²SCAN relaxation and search for lower states of the perfect supercell, in the DFT code (144 atoms): 51 s on one H100.", "DD-r²SCAN relaxation and search for lower states, in the DFT code, 3 runs (144 atoms): 50 to 86 s each on one H100.", "r²SCAN relaxation and search for lower states of the perfect supercell, in the DFT code (144 atoms): 185 s on 8 vCPUs (AMD EPYC).", "r²SCAN relaxation and search for lower states, in the DFT code, 3 runs (144 atoms): 345 to 738 s each on 8 vCPUs (AMD EPYC 9755)."]}